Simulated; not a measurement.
{"formula": "CoPS", "space_group": "Pbca", "property": "elastic stiffness", "method": {"name": "r²SCAN, from the stresses under strains of about 1% with the atoms relaxed, at 0 K", "program": "dft", "known_error": "In our tests of r²SCAN on semiconductors and insulators without moments, the bulk modulus was typically 6% from the measured one (167 crystals), and the shear modulus 4%, mostly too high (57)."}, "notes": ["The constants are the independent ones, in Voigt's notation, with x along a and y in the plane of a and b.", "The first three moduli are a polycrystal's, as Hill's means of Reuss's and Voigt's bounds, and they give the sound speeds and the Debye temperature. The hydrostatic bulk modulus is a single crystal's, in the limit of zero pressure. The minimum conductivity is Cahill's estimate of what vibrations alone would carry in the same solid fully disordered, at high temperature, and isn't the crystal's.", "An elastically stable crystal can still have unstable vibrations.", "The remaining notes are on the crystal's structure and ground state.", "The gap in r²SCAN is typically 20 to 30% too narrow, by our tests."], "structure": {"cell": {"a": 5.404, "b": 5.462, "c": 10.826}, "sites": [["Co", "8c", 0.0051, 0.1845, 0.1256], ["P", "8c", 0.1204, 0.6862, 0.5684], ["S", "8c", 0.1156, 0.0767, 0.3233]], "relaxed_in": "r²SCAN", "starting_structure": "a guess, made by putting other elements into another crystal's structure, and relaxing or resizing it with learned potentials"}, "values": {"bulk_modulus_GPa": 153, "shear_modulus_GPa": 130, "young_modulus_GPa": 304, "poisson_ratio": 0.17, "elastically_stable": true, "elastic_constants_GPa": {"C11": 398, "C12": 44.4, "C13": 45.0, "C22": 351, "C23": 43.7, "C33": 368, "C44": 102, "C55": 116, "C66": 118}, "density_g_per_cm3": 5.07, "hydrostatic_bulk_modulus_GPa": 153, "bulk_modulus_bounds_GPa": [153, 154], "shear_modulus_bounds_GPa": [128, 133], "universal_anisotropy_index": 0.2, "bulk_over_shear_modulus": 1.18, "young_moduli_along_x_y_z_GPa": [388, 342, 358], "linear_compressibilities_along_x_y_z_per_TPa": [2.01, 2.32, 2.2], "longitudinal_sound_speed_km_per_s": 8.03, "transverse_sound_speed_km_per_s": 5.07, "mean_sound_speed_km_per_s": 5.57, "debye_temperature_K": 700, "minimum_lattice_thermal_conductivity_W_per_m_K": 1.8}, "measured": ["Measured on CoPS (pyrite-type derivative, tetragonal): density 5.08 g/cm³ (298 K, X-ray density).", "Measured on CoPS (pyrite-type derivative): density 5.08 g/cm³ (298 K, tetragonal, X-ray density)."], "ground_state": {"method": "r²SCAN", "program": "dft", "energy_above_hull_meV_per_atom": 0, "magnetic_order": "none"}, "run_times": {"this_property": ["r²SCAN relaxation in a fixed cell for the elastic constants, 6 runs (24 atoms, 64 k-points, 4 steps): 20 to 26 s each on 16 vCPUs (AMD EPYC), summing to 2.1 min."]}}